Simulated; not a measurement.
{"formula": "Zr4Ni2Ga5", "space_group": "P2/m", "property": "plasma frequency and Fermi velocity", "method": {"name": "r²SCAN", "program": "The DFT code and BoltzTraP2 26.3.1", "known_error": "In our tests on 28 metals, its plasma frequencies missed the measured ones by 13% in the median and were mostly too high, most of all in the magnets Fe and FeSn, at 1.7 and 2.6 times the measured."}, "notes": ["BoltzTraP2 interpolated the bands from 795 irreducible k-points. The sums over the Fermi surface are at 300 K, without spin–orbit coupling. The plasma frequency is Drude's, unscreened. All electrons are taken to have one mean free path λ, which isn't calculated. Correlations that make electrons heavier are left out."], "structure": {"cell": {"a": 6.797, "b": 3.241, "c": 8.624, "beta": 94.31}, "sites": [["Zr", "2m", 0.256, 0, 0.557], ["Zr", "2m", 0.3277, 0, 0.1306], ["Ni", "2n", 0.4302, 0.5, 0.3636], ["Ga", "1b", 0, 0.5, 0], ["Ga", "2n", 0.0542, 0.5, 0.3086], ["Ga", "2n", 0.32, 0.5, 0.8422]], "relaxed_in": "r²SCAN", "starting_structure": "a guess, made by putting other elements into a structure that a learned potential had relaxed, and scaling its cell"}, "values": {"plasma_frequency_eV": 3.43, "rms_fermi_velocity_1e5_m_per_s": 4.02, "resistivity_times_mean_free_path_1e-16_ohm_m2": 18.2, "lowest_plasma_frequency_eV": 2.61, "highest_plasma_frequency_eV": 4.26, "resistivity_times_mean_free_path_along_best_axis_1e-16_ohm_m2": 12.5, "resistivity_times_mean_free_path_along_worst_axis_1e-16_ohm_m2": 29.0}, "ground_state": {"method": "r²SCAN", "program": "dft", "energy_above_hull_meV_per_atom": 127, "magnetic_order": "none"}, "notes_on_the_results": {"notes": ["The plasma frequency is 4.26 eV along b, 3.20 at 24° from a and 2.61 at 11° from [101], with a root mean square of 3.43. On their own k-mesh, these sums have 0.48 states per eV and atom at the Fermi level.", "The resistivity times λ is 12.5 × 10⁻¹⁶ Ω m² along b, 19.6 at 21° from [10−1] and 29.0 at 7° from [101], with a harmonic mean of 18.2."]}, "run_times": {"this_property": ["r²SCAN single point with band energies, 5 runs (11 atoms, 240 k-points): from 11 s (bands at 116 k-points) to 25 s (bands at 795 k-points) on 16 vCPUs, summing to 84 s.", "BoltzTraP2, band interpolation and Boltzmann transport, 3 runs (11 atoms): from 3 s (7 bands, 116 irreducible k-points) to 4 s (8 bands, 795 irreducible k-points) on 4 vCPUs (AMD EPYC), summing to 10 s.", "Together these used 23 vCPU-minutes."]}}